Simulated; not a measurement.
{"series": "N at the Σ7 (21-30)[0001] symmetric tilt boundary of hcp metals", "what_changes": "the host", "about": "These values are gathered from the members' own records, and the series may have further members that aren't given here. A pair of members is compared in the methods that have both. The methods disagree on it if two put it in opposite orders, each by more than any stated margin, and it's otherwise too close to tell if one is within that margin. Signs are counted likewise. A percentage is null where the mean size is within the margin. Agreement between methods doesn't show that they're right.", "quantities": [{"quantity": "segregation energy, in eV: the guest's lowest form at the boundary less its lowest in the bulk, so negative where it's bound", "methods_and_checks": [{"for": ["Co"], "about": "In our tests on 14 cases in metals, twice the area moved the lowest segregation energy by 0.04 eV on average (6% of the mean size, and at most 0.20 eV), and the change in the work of separation by 0.05 eV on average (5% of the mean size, and at most 0.39 eV). Harder searches on other potentials found a form over 0.05 eV lower, in the bulk or at the boundary, in none of 40 random cases, and on the faces in 1 of 40. This sort missed its lab check, of segregation energies in metals. Differences between guests' enthalpies in one metal were off by 0.43 eV, or 139% of their measured size. The median of three of our higher-energy boundaries stood for a polycrystal. Ours is the lowest site's energy at 0 K, while a measurement is made hot, and averages over many sites."}, {"for": ["Ru"], "about": "r²SCAN relaxations, from a learned potential's search, with the other methods as single points on those structures, scaled to their own lattices. They're at 0 K, with one guest in a small periodic cell. In our tests on 14 cases in metals, twice the area moved the lowest segregation energy by 0.04 eV on average (6% of the mean size, and at most 0.20 eV), and the change in the work of separation by 0.05 eV on average (5% of the mean size, and at most 0.39 eV). Harder searches on other potentials found a form over 0.05 eV lower, in the bulk or at the boundary, in none of 40 random cases, and on the faces in 1 of 40. This sort missed its lab check, of segregation energies in metals. Differences between guests' enthalpies in one metal were off by 0.43 eV, or 139% of their measured size. The median of three of our higher-energy boundaries stood for a polycrystal. Ours is the lowest site's energy at 0 K, while a measurement is made hot, and averages over many sites."}], "members": [{"member": "Co"}, {"member": "Ru", "r²SCAN": -1.74, "PBEsol": -1.74, "RPBE": -1.58}]}, {"quantity": "change in the ideal work of separation, in eV for each guest, when the boundary is parted into two free faces, with the guest in its lowest form on or just under either face", "methods_and_checks": [{"for": ["Co"], "about": "In our tests on 14 cases in metals, twice the area moved the lowest segregation energy by 0.04 eV on average (6% of the mean size, and at most 0.20 eV), and the change in the work of separation by 0.05 eV on average (5% of the mean size, and at most 0.39 eV). Harder searches on other potentials found a form over 0.05 eV lower, in the bulk or at the boundary, in none of 40 random cases, and on the faces in 1 of 40. This sort passed its lab check, of the sign of a guest's effect on cohesion in metals. Most of those measurements are loose, and the size of the change is unchecked."}, {"for": ["Ru"], "about": "r²SCAN relaxations, from a learned potential's search, with the other methods as single points on those structures, scaled to their own lattices. They're at 0 K, with one guest in a small periodic cell. In our tests on 14 cases in metals, twice the area moved the lowest segregation energy by 0.04 eV on average (6% of the mean size, and at most 0.20 eV), and the change in the work of separation by 0.05 eV on average (5% of the mean size, and at most 0.39 eV). Harder searches on other potentials found a form over 0.05 eV lower, in the bulk or at the boundary, in none of 40 random cases, and on the faces in 1 of 40. This sort passed its lab check, of the sign of a guest's effect on cohesion in metals. Most of those measurements are loose, and the size of the change is unchecked."}], "members": [{"member": "Co"}, {"member": "Ru", "note": "A form on the faces that relaxed about 0.1 eV lower isn't counted, since in it the guest and another defect lie apart. In r²SCAN, PBEsol and RPBE, on the faces, the cell without the guest is magnetic, which may be an artefact.", "r²SCAN": -0.97, "PBEsol": -1.07, "RPBE": -1.14}]}]}